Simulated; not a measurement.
{"material": "R-3m HgIn(01-12) on Pnma Sr₂Sn(100)", "family": "metals on semiconductors and insulators", "design": {"substrate": "Sr2Sn", "film": "HgIn", "fit": 1}, "method": "One abrupt interface between two stoichiometric slabs in vacuum, at 0 K, with the film strained to the substrate. Indices are on the axes of each space group's standard setting. Each crystal was relaxed beforehand in r²SCAN+rVV10 in VASP. The learned potential PET-MAD ranked its faces and endings, and with D3 chose the arrangement, and but for magnetic metals and some other magnets set the film's thinning and inner displacements and each slab's far face, which DFT holds as they are. r²SCAN+rVV10 in our DFT code (PAW, 480 eV, dipole correction) relaxed up to 6 Å on each side of the interface, and the same atoms of each slab alone, for up to three pairs of endings. The values are those of the pair with the highest work of separation less the cost of its two cuts, which is the potential's less what the bare slabs gain in DFT. Band edges are those of the unstrained bulk crystals in HSE06, plus any spin–orbit shift from r²SCAN in VASP, lined up by the atoms' potentials in each slab's middle, and followed to the interface along any field there.", "check_against_measurements": {"summary": "The barriers were compared with published measurements on 249 pairs, whatever face was measured and with a pair's two barriers related by its measured gap, and were 0.45 eV off for electrons and 0.53 for holes (root mean square), with the largest misses on wide gaps. Their differences between two substrates under one metal beat predicting none, though for electrons only narrowly without the gaps of over 5 eV, but those between two metals on one substrate didn't: they were 0.44 eV off against 0.38, though 70% of those measured at 0.2 eV or more had the right sign. The works were compared with those of 62 pairs, mostly from liquid drops on ceramics or glass and then raised by 28% (the median by which the solid metals' calculated surface energies exceed their liquids' measured surface tensions), and were 0.76 J/m² too high on average, most of all on nitrides, SiC and diamond, and their differences were worse than predicting none (1.04 against 0.54 J/m²). The dipole is unchecked. Where two metals' barriers were calculated to differ by 0.65 eV or more, the measured difference was typically a third of that, so a ranking of metals is the calculation's, and may not hold in real contacts. The 25 electron barriers that were calculated at 0.6 eV or less, with 1.5 eV or more for holes, were 0.5 eV too low on average. About a fifth of the library was added after this comparison: most of its magnets, ordered alloys and semimetals, every crystal of over 24 atoms, and those with Pr, Nd or a noble gas. Eleven electron barriers with those metals, seven of them Cr's, were then 0.77 eV off, or 0.43 without Cr on BN, which was 2.2 eV too low. Three more were stopped unfinished.", "properties": {"electron barrier": {"bar": "missed, with an error in a change of substrate of 0.63 eV, against a bar of 0.40 and 1.31 for predicting no change", "least_change_taken_as_resolved": "0.65 eV"}, "hole barrier": {"bar": "missed, with an error in a change of substrate of 0.80 eV, against a bar of 0.40 and 1.71 for predicting no change", "least_change_taken_as_resolved": "0.8 eV"}}, "failed": {"a barrier's change between two metals on one substrate": "an error of 0.44 eV, against a bar of 0.40 and 0.38 for predicting no change", "work of separation": "an error in a change of 1.04 J/m², against a bar of 0.45 and 0.54 for predicting no change"}}, "known_limit": "Against measurements of liquid metals on crystals with a gap, this method's works of separation did worse than predicting no change. They are those of ideal, clean faces, and can be many times the measured ones, above all on diamond, SiC and nitrides.", "warnings": ["Nothing tests how far the two crystals would react in time, or whether this interface could be grown. Other faces, endings or oxygen contents can give very different values."], "caution": "Some of these results are doubtful; see the notes after them.", "substrate": {"formula": "Sr2Sn", "space_group": "Pnma", "lattice_lengths_A": [8.388, 5.35, 10.078], "face": "(100)", "cells_in_the_ending": 1, "outer_planes_before_relaxing": "Sr, Sr at 1.1 Å, Sn₂ at 1.9 Å, Sr at 2.7 Å", "on_the_relaxed_bare_face": "each element's outermost atom lies at a depth of 0.0 Å for Sr and 1.3 Å for Sn", "hse06_gap_eV": 0.53, "r2scan_rvv10_gap_without_spin_orbit_coupling_eV": 0.47, "spin_orbit_coupling_included": true, "bare_ionisation_energy_eV": 2.36, "bare_electron_affinity_eV": 1.83}, "film": {"formula": "HgIn", "space_group": "R-3m", "lattice_lengths_A": [3.67, 3.67, 12.975], "face": "(01-12)", "cells_in_the_ending": 1, "outer_planes_before_relaxing": "HgIn, HgIn at 2.9 Å", "on_the_relaxed_bare_face": "each element's outermost atom lies at a depth of 0.0 Å for Hg and 0.4 Å for In", "note": "The lattice lengths are the unstrained crystal's, and the bare levels the strained film's.", "bare_work_function_eV": 4.06}, "fit": "6 cells of HgIn(01-12) on 2 of Sr₂Sn(100), with [01-1-1] along [001], in 107.8 Å² and 132 atoms; the film is strained by +4.6% and −2.8% in the plane and −1.0% along its normal", "values": {"electron_barrier_eV": 0.22, "hole_barrier_eV": 0.31, "work_of_separation_J_per_m2": 1.29, "shortest_distance_across_A": 2.97, "interface_dipole_eV": 2.02}, "standard_errors": {}, "definitions": {"electron_barrier_eV": "The substrate's conduction edge less the Fermi level.", "hole_barrier_eV": "The Fermi level less the substrate's valence edge.", "work_of_separation_J_per_m2": "The energy to part the interface into two relaxed slabs, with the film still strained.", "shortest_distance_across_A": "The shortest distance between an atom of the substrate and one of the film.", "interface_dipole_eV": "How far joining raises the film's levels against the substrate's, from where a common vacuum level puts them."}, "search": ["the learned potential PET-MAD, with D3's dispersion, relaxed 32 placings, and has a work of separation of 1.35 J/m² for this one", "Sr₂Sn ends, before relaxing and in one cell of its face, in Sr, Sr at 1.1 Å, Sn₂ at 1.9 Å, Sr at 2.7 Å", "HgIn ends, before relaxing and in one cell of its face, in HgIn, HgIn at 2.9 Å"], "other_endings": [], "bonding": "shortest distance across 2.97 Å (In–Sn, the film's atom first); contacts within 1.17 times their covalent radii and 0.7 Å of both atoms' shortest: In–Sn 4.6 per nm² at 2.97–3.20 Å, Hg–Sr 9.3 per nm² at 3.21–3.73 Å, In–Sr 12.1 per nm² at 3.34–3.67 Å", "structure": {"cell_A": [[0.0, 10.078, 0.0], [-10.701, 0.0, 0.0], [0.0, 0.0, 51.2]], "symbols": "Sr Sr Sn Sn Sr Sr Sr Sr Sn Sn Sr Sr Sr Sr Sn Sn Sr Sr Sr Sr Sn Sn Sr Sr Sr Sr Sn Sn Sr Sr Sr Sr Sn Sn Sr Sr Sr Sr Sn Sn Sr Sr Sr Sr Sn Sn Sr Sr Sr Sr Sn Sn Sr Sr Sr Sr Sn Sn Sr Sr Sr Sr Sn Sn Sr Sr Sr Sr Sn Sn Sr Sr Hg In Hg In Hg In Hg In Hg In Hg In Hg In Hg In Hg In Hg In Hg In Hg In Hg In Hg In Hg In Hg In Hg In Hg In Hg In Hg In Hg In Hg In Hg In Hg In Hg In Hg In Hg In Hg In Hg In Hg In", "substrate_atoms": 72, "positions_from_the_learned_potential_A": [[-4.01, 8.2, 6.89], [-4.01, 4.12, 7.37], [-1.33, 6.24, 8.16], [-4.01, 1.13, 8.61], [-1.33, 9.5, 9.32], [-1.33, 3.24, 10.3], [-4.01, 6.86, 10.75], [-4.01, 0.74, 11.92], [-1.34, 9.0, 12.69], [-4.01, 3.96, 12.71], [-1.34, 5.78, 13.49], [-1.34, 1.82, 14.62], [-4.01, 8.25, 14.98], [-4.01, 4.3, 16.11], [-1.34, 6.12, 16.89], [-4.01, 1.08, 16.91], [-1.34, 9.33, 17.68], [-1.34, 3.21, 18.82], [-4.01, 6.86, 19.17], [-4.01, 0.74, 20.3], [-1.34, 9.0, 21.08], [-4.01, 3.96, 21.1], [-1.34, 5.78, 21.88], [-1.34, 1.82, 23.01], [-4.01, 8.25, 23.37], [-4.01, 4.3, 24.5], [-1.34, 6.12, 25.28], [-4.01, 1.08, 25.29], [-1.34, 9.31, 26.05], [-1.32, 3.28, 27.23], [-4.02, 6.77, 27.72], [-4.05, 0.69, 28.57], [-1.39, 8.86, 29.38], [-3.99, 3.85, 29.48], [-1.3, 5.78, 30.81], [-1.35, 1.91, 31.06], [-9.36, 8.2, 6.89], [-9.36, 4.12, 7.37], [-6.68, 6.24, 8.16], [-9.36, 1.13, 8.61], [-6.68, 9.5, 9.32], [-6.68, 3.24, 10.3], [-9.36, 6.86, 10.75], [-9.36, 0.74, 11.92], [-6.69, 9.0, 12.69], [-9.36, 3.96, 12.71], [-6.69, 5.78, 13.49], [-6.69, 1.82, 14.62], [-9.36, 8.25, 14.98], [-9.36, 4.3, 16.11], [-6.69, 6.12, 16.89], [-9.36, 1.08, 16.91], [-6.69, 9.33, 17.68], [-6.69, 3.21, 18.82], [-9.36, 6.86, 19.17], [-9.36, 0.74, 20.3], [-6.69, 9.0, 21.08], [-9.36, 3.96, 21.1], [-6.69, 5.78, 21.88], [-6.69, 1.82, 23.01], [-9.36, 8.25, 23.37], [-9.36, 4.3, 24.5], [-6.69, 6.12, 25.28], [-9.36, 1.08, 25.29], [-6.69, 9.32, 25.94], [-6.69, 3.29, 27.29], [-9.33, 6.78, 27.74], [-9.34, 0.63, 28.65], [-6.66, 8.81, 29.22], [-9.36, 3.84, 29.46], [-6.65, 5.69, 30.86], [-6.63, 1.58, 31.48], [-10.18, 6.62, 44.31], [-1.26, 4.1, 44.01], [-1.29, 2.55, 41.37], [-10.19, 5.11, 41.3], [-10.2, 4.01, 38.56], [-1.28, 6.53, 38.56], [-1.4, 5.65, 35.88], [-9.99, 2.47, 35.95], [-9.51, 0.8, 32.77], [-1.28, 3.79, 33.83], [-10.18, 1.58, 44.31], [-1.26, 9.14, 44.01], [-1.29, 7.59, 41.37], [-10.19, 0.07, 41.3], [-10.2, 9.05, 38.56], [-1.28, 1.49, 38.56], [-1.32, 0.76, 34.68], [-10.41, 8.35, 35.72], [-9.89, 6.58, 33.35], [-1.2, 8.75, 32.54], [-3.04, 6.62, 44.31], [-4.83, 4.1, 44.01], [-4.85, 2.55, 41.37], [-3.06, 5.11, 41.3], [-3.06, 4.01, 38.56], [-4.85, 6.53, 38.56], [-4.68, 5.34, 35.71], [-3.33, 2.56, 35.93], [-3.81, 0.77, 32.83], [-3.98, 3.82, 32.47], [-3.04, 1.58, 44.31], [-4.83, 9.14, 44.01], [-4.85, 7.59, 41.37], [-3.06, 0.07, 41.3], [-3.06, 9.05, 38.56], [-4.85, 1.49, 38.56], [-5.16, 10.04, 35.32], [-2.85, 8.39, 35.71], [-3.41, 6.65, 33.3], [-4.25, 8.47, 31.14], [-6.61, 6.62, 44.31], [-8.39, 4.1, 44.01], [-8.42, 2.55, 41.37], [-6.62, 5.11, 41.3], [-6.63, 4.01, 38.56], [-8.41, 6.53, 38.56], [-8.72, 5.18, 35.74], [-6.6, 2.46, 36.08], [-6.53, 8.06, 33.19], [-9.32, 3.79, 32.43], [-6.61, 1.58, 44.31], [-8.39, 9.14, 44.01], [-8.42, 7.59, 41.37], [-6.62, 0.07, 41.3], [-6.63, 9.05, 38.56], [-8.41, 1.49, 38.56], [-8.17, 0.04, 35.29], [-6.78, 7.4, 36.05], [-6.66, 4.02, 33.7], [-8.83, 8.45, 31.3]], "relaxed_positions_A": [[-4.01, 8.2, 6.89], [-4.01, 4.12, 7.37], [-1.33, 6.24, 8.16], [-4.01, 1.13, 8.61], [-1.33, 9.5, 9.32], [-1.33, 3.24, 10.3], [-4.01, 6.86, 10.75], [-4.01, 0.74, 11.92], [-1.34, 9.0, 12.69], [-4.01, 3.96, 12.71], [-1.34, 5.78, 13.49], [-1.34, 1.82, 14.62], [-4.01, 8.25, 14.98], [-4.01, 4.3, 16.11], [-1.34, 6.12, 16.89], [-4.01, 1.08, 16.91], [-1.34, 9.33, 17.68], [-1.34, 3.21, 18.82], [-4.01, 6.86, 19.17], [-4.01, 0.74, 20.3], [-1.34, 9.0, 21.08], [-4.01, 3.96, 21.1], [-1.34, 5.78, 21.88], [-1.34, 1.82, 23.01], [-4.01, 8.25, 23.37], [-4.01, 4.3, 24.5], [-1.34, 6.12, 25.28], [-4.01, 1.08, 25.29], [-1.34, 9.31, 26.05], [-1.33, 3.28, 27.23], [-4.01, 6.78, 27.72], [-4.04, 0.68, 28.61], [-1.39, 8.85, 29.4], [-3.99, 3.85, 29.5], [-1.32, 5.79, 30.85], [-1.37, 1.92, 31.07], [-9.36, 8.2, 6.89], [-9.36, 4.12, 7.37], [-6.68, 6.24, 8.16], [-9.36, 1.13, 8.61], [-6.68, 9.5, 9.32], [-6.68, 3.24, 10.3], [-9.36, 6.86, 10.75], [-9.36, 0.74, 11.92], [-6.69, 9.0, 12.69], [-9.36, 3.96, 12.71], [-6.69, 5.78, 13.49], [-6.69, 1.82, 14.62], [-9.36, 8.25, 14.98], [-9.36, 4.3, 16.11], [-6.69, 6.12, 16.89], [-9.36, 1.08, 16.91], [-6.69, 9.33, 17.68], [-6.69, 3.21, 18.82], [-9.36, 6.86, 19.17], [-9.36, 0.74, 20.3], [-6.69, 9.0, 21.08], [-9.36, 3.96, 21.1], [-6.69, 5.78, 21.88], [-6.69, 1.82, 23.01], [-9.36, 8.25, 23.37], [-9.36, 4.3, 24.5], [-6.69, 6.12, 25.28], [-9.36, 1.08, 25.29], [-6.69, 9.31, 25.95], [-6.7, 3.27, 27.28], [-9.36, 6.79, 27.74], [-9.35, 0.62, 28.7], [-6.66, 8.84, 29.23], [-9.38, 3.85, 29.48], [-6.64, 5.71, 30.83], [-6.63, 1.6, 31.52], [-10.19, 6.78, 44.29], [-1.27, 4.26, 43.99], [-1.29, 2.71, 41.36], [-10.2, 5.27, 41.28], [-10.21, 4.17, 38.54], [-1.29, 6.69, 38.54], [-1.32, 5.64, 35.91], [-10.04, 2.46, 36.01], [-9.52, 0.8, 32.73], [-1.29, 3.77, 33.86], [-10.19, 1.74, 44.29], [-1.27, 9.3, 43.99], [-1.29, 7.75, 41.36], [-10.2, 0.23, 41.28], [-10.21, 9.21, 38.54], [-1.29, 1.65, 38.54], [-1.32, 0.74, 34.61], [-10.34, 8.34, 35.76], [-9.85, 6.56, 33.38], [-1.19, 8.72, 32.59], [-3.05, 6.78, 44.29], [-4.84, 4.26, 43.99], [-4.86, 2.71, 41.36], [-3.07, 5.27, 41.28], [-3.07, 4.17, 38.54], [-4.86, 6.69, 38.54], [-4.68, 5.21, 35.79], [-3.27, 2.51, 35.99], [-3.82, 0.74, 32.81], [-4.01, 3.8, 32.51], [-3.05, 1.74, 44.29], [-4.84, 9.3, 43.99], [-4.86, 7.75, 41.36], [-3.07, 0.23, 41.28], [-3.07, 9.21, 38.54], [-4.86, 1.65, 38.54], [-5.17, 10.15, 35.34], [-2.89, 8.39, 35.75], [-3.43, 6.64, 33.37], [-4.25, 8.42, 31.13], [-6.62, 6.78, 44.29], [-8.4, 4.26, 43.99], [-8.43, 2.71, 41.36], [-6.63, 5.27, 41.28], [-6.64, 4.17, 38.54], [-8.42, 6.69, 38.54], [-8.66, 5.18, 35.81], [-6.67, 2.6, 36.08], [-6.55, 8.08, 33.21], [-9.31, 3.77, 32.44], [-6.62, 1.74, 44.29], [-8.4, 9.3, 43.99], [-8.43, 7.75, 41.36], [-6.63, 0.23, 41.28], [-6.64, 9.21, 38.54], [-8.42, 1.65, 38.54], [-8.13, 0.08, 35.21], [-6.68, 7.41, 36.05], [-6.67, 4.16, 33.68], [-8.83, 8.42, 31.3]], "largest_force_eV_per_A": 0.019}, "notes_on_the_results": {"warnings": ["The joined cell has rearranged, moving an atom of Hg in HgIn by 4.1 Å, and another search could end elsewhere.", "In the joined cell, through much of the slab of HgIn, some distances between neighbours have changed by about 0.6 Å beyond any strain, so it may no longer have the structure that is named."]}, "run_times": ["structure search with the learned potential PET-MAD and D3 (132 atoms): 254 s on 16 vCPUs (AMD EPYC).", "r²SCAN+rVV10 potentials and edges of a bulk crystal in our DFT code (12 atoms): 5 s on 16 vCPUs (AMD EPYC).", "HSE06 band edges of a bulk crystal in our DFT code (12 atoms): 15 s on 16 vCPUs (Intel Xeon).", "r²SCAN+rVV10 relaxation of a slab in our DFT code, 3 runs (60 to 132 atoms): 56 to 430 s each on 16 vCPUs (AMD EPYC, Intel Xeon).", "r²SCAN+rVV10 single point of a slab in our DFT code (132 atoms): 271 s on 60 vCPUs (AMD EPYC).", "r²SCAN+rVV10 single point of a slab in our DFT code, 2 runs (60 to 72 atoms): 85 to 129 s each on 16 vCPUs (AMD EPYC, Intel Xeon)."]}